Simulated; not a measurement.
{"series": "Mo5Si3 (W5Si3 type) with any excess held in solution", "what_changes": "the composition", "about": "These values are gathered from the members' own records, and the series may have further members that aren't given here. A pair of members is compared in the methods that have both. The methods disagree on it if two put it in opposite orders, each by more than any stated margin, and it's otherwise too close to tell if one is within that margin. Signs are counted likewise. A percentage is null where the mean size is within the margin. Agreement between methods doesn't show that they're right.", "quantities": [{"quantity": "the activation energy for carrying Mo through the bulk, in the direction where it's least, in eV", "methods_and_checks": ["Plane-wave DFT, on the structures of each member's meta-GGA, which began from a learned potential's search. PBEsol and RPBE are single points. An activation energy is the slope of the net transport's Arrhenius plot at 300 °C, with dilute defects in equilibrium, and includes their formation. In a compound a tracer's can be lower. This method missed its lab check. The main method differed from the measured values of 12 energies of vacancies' formation and migration by 12% on average; 5 elements' activation energies of self-diffusion by 3% on average; 5 elements' diffusion coefficients at high temperatures by a factor of 6.9 on average (all too low); 7 tracers' activation energies in compounds by 27% on average (5 too high); and 4 tracers' diffusion coefficients in compounds by a factor of 110 on average (all too low). Those are in Al, Co, Cu, Mo, MoSi2, Ni2Si, Ni3Al, NiAl, TiAl and W, and we found no firm value for Ru, Rh or Ir. Only the compounds' tracers were outside our limits. Compounds were taken as exactly stoichiometric, though a slight excess of one element can move their energies by more than these misses."], "members": [{"member": "0.2 at.% more Si", "note": "For the Mo vacancy: The potential's search left paths untried or unsettled that might be lower in the basal plane. For the Si vacancy: The potential's search left paths untried or unsettled that might be lower in the basal plane.", "r²SCAN": 2.6, "PBEsol": 2.69, "RPBE": 2.36}, {"member": "stoichiometric", "note": "For the Mo vacancy: The potential's search left paths untried or unsettled that might be lower in the basal plane. For the Si vacancy: The potential's search left paths untried or unsettled that might be lower in the basal plane. For the divacancy: The potential's search left paths untried or unsettled that might be lower.", "r²SCAN": 3.24, "PBEsol": 3.21, "RPBE": 2.95}, {"member": "0.2 at.% more Mo", "note": "For the Mo vacancy: The potential's search left paths untried or unsettled that might be lower in the basal plane. For the Si vacancy: The potential's search left paths untried or unsettled that might be lower in the basal plane. For the Mo antisite with a vacancy: The potential's search left paths untried or unsettled that might be lower. For the divacancy: The potential's search left paths untried or unsettled that might be lower.", "r²SCAN": 3.66, "PBEsol": 3.71, "RPBE": 3.33}], "agreement": {"margin": 0.05, "all methods": {"on_each_member's_sign": {"agree": 3, "disagree": 0}, "on_each_pair's_order": {"agree": 3, "disagree": 0}}, "PBEsol against r²SCAN": {"on_each_member's_sign": {"agree": 3, "disagree": 0}, "on_each_pair's_order": {"agree": 3, "disagree": 0}, "mean_difference": 0.0367, "mean_absolute_difference_as_percent_of_the_mean_size": 1.8, "mean_absolute_difference_in_changes_between_members_as_percent_of_their_mean_size": 11.3}, "RPBE against r²SCAN": {"on_each_member's_sign": {"agree": 3, "disagree": 0}, "on_each_pair's_order": {"agree": 3, "disagree": 0}, "mean_difference": -0.287, "mean_absolute_difference_as_percent_of_the_mean_size": 9.1, "mean_absolute_difference_in_changes_between_members_as_percent_of_their_mean_size": 8.5}}}, {"quantity": "the activation energy for carrying Si through the bulk, in the direction where it's least, in eV", "methods_and_checks": ["Plane-wave DFT, on the structures of each member's meta-GGA, which began from a learned potential's search. PBEsol and RPBE are single points. An activation energy is the slope of the net transport's Arrhenius plot at 300 °C, with dilute defects in equilibrium, and includes their formation. In a compound a tracer's can be lower. This method missed its lab check. The main method differed from the measured values of 12 energies of vacancies' formation and migration by 12% on average; 5 elements' activation energies of self-diffusion by 3% on average; 5 elements' diffusion coefficients at high temperatures by a factor of 6.9 on average (all too low); 7 tracers' activation energies in compounds by 27% on average (5 too high); and 4 tracers' diffusion coefficients in compounds by a factor of 110 on average (all too low). Those are in Al, Co, Cu, Mo, MoSi2, Ni2Si, Ni3Al, NiAl, TiAl and W, and we found no firm value for Ru, Rh or Ir. Only the compounds' tracers were outside our limits. Compounds were taken as exactly stoichiometric, though a slight excess of one element can move their energies by more than these misses."], "members": [{"member": "0.2 at.% more Si", "note": "For the Mo vacancy: The potential's search left paths untried or unsettled that might be lower in the basal plane. For the Si vacancy: The potential's search left paths untried or unsettled that might be lower in the basal plane.", "r²SCAN": 3.57, "PBEsol": 3.46, "RPBE": 3.16}, {"member": "stoichiometric", "note": "For the Mo vacancy: The potential's search left paths untried or unsettled that might be lower in the basal plane. For the Si vacancy: The potential's search left paths untried or unsettled that might be lower in the basal plane. For the divacancy: The potential's search left paths untried or unsettled that might be lower.", "r²SCAN": 2.51, "PBEsol": 2.6, "RPBE": 2.17}, {"member": "0.2 at.% more Mo", "note": "For the Mo vacancy: The potential's search left paths untried or unsettled that might be lower in the basal plane. For the Si vacancy: The potential's search left paths untried or unsettled that might be lower in the basal plane. For the Mo antisite with a vacancy: The potential's search left paths untried or unsettled that might be lower. For the divacancy: The potential's search left paths untried or unsettled that might be lower.", "r²SCAN": 1.8, "PBEsol": 1.77, "RPBE": 1.54}], "agreement": {"margin": 0.05, "all methods": {"on_each_member's_sign": {"agree": 3, "disagree": 0}, "on_each_pair's_order": {"agree": 3, "disagree": 0}}, "PBEsol against r²SCAN": {"on_each_member's_sign": {"agree": 3, "disagree": 0}, "on_each_pair's_order": {"agree": 3, "disagree": 0}, "mean_difference": -0.0167, "mean_absolute_difference_as_percent_of_the_mean_size": 2.9, "mean_absolute_difference_in_changes_between_members_as_percent_of_their_mean_size": 11.3}, "RPBE against r²SCAN": {"on_each_member's_sign": {"agree": 3, "disagree": 0}, "on_each_pair's_order": {"agree": 3, "disagree": 0}, "mean_difference": -0.337, "mean_absolute_difference_as_percent_of_the_mean_size": 12.8, "mean_absolute_difference_in_changes_between_members_as_percent_of_their_mean_size": 8.5}}}, {"quantity": "the activation energy for carrying whole formula units through the bulk, in the direction where it's least, in eV", "methods_and_checks": ["Plane-wave DFT, on the structures of each member's meta-GGA, which began from a learned potential's search. PBEsol and RPBE are single points. An activation energy is the slope of the net transport's Arrhenius plot at 300 °C, with dilute defects in equilibrium, and includes their formation. In a compound a tracer's can be lower. This method missed its lab check. The main method differed from the measured values of 12 energies of vacancies' formation and migration by 12% on average; 5 elements' activation energies of self-diffusion by 3% on average; 5 elements' diffusion coefficients at high temperatures by a factor of 6.9 on average (all too low); 7 tracers' activation energies in compounds by 27% on average (5 too high); and 4 tracers' diffusion coefficients in compounds by a factor of 110 on average (all too low). Those are in Al, Co, Cu, Mo, MoSi2, Ni2Si, Ni3Al, NiAl, TiAl and W, and we found no firm value for Ru, Rh or Ir. Only the compounds' tracers were outside our limits. Compounds were taken as exactly stoichiometric, though a slight excess of one element can move their energies by more than these misses."], "members": [{"member": "0.2 at.% more Si", "note": "For the Mo vacancy: The potential's search left paths untried or unsettled that might be lower in the basal plane. For the Si vacancy: The potential's search left paths untried or unsettled that might be lower in the basal plane.", "r²SCAN": 3.57, "PBEsol": 3.46, "RPBE": 3.16}, {"member": "stoichiometric", "note": "For the Mo vacancy: The potential's search left paths untried or unsettled that might be lower in the basal plane. For the Si vacancy: The potential's search left paths untried or unsettled that might be lower in the basal plane. For the divacancy: The potential's search left paths untried or unsettled that might be lower.", "r²SCAN": 3.24, "PBEsol": 3.21, "RPBE": 2.95}, {"member": "0.2 at.% more Mo", "note": "For the Mo vacancy: The potential's search left paths untried or unsettled that might be lower in the basal plane. For the Si vacancy: The potential's search left paths untried or unsettled that might be lower in the basal plane. For the Mo antisite with a vacancy: The potential's search left paths untried or unsettled that might be lower. For the divacancy: The potential's search left paths untried or unsettled that might be lower.", "r²SCAN": 3.66, "PBEsol": 3.71, "RPBE": 3.33}], "agreement": {"margin": 0.05, "all methods": {"on_each_member's_sign": {"agree": 3, "disagree": 0}, "on_each_pair's_order": {"agree": 3, "disagree": 0}}, "PBEsol against r²SCAN": {"on_each_member's_sign": {"agree": 3, "disagree": 0}, "on_each_pair's_order": {"agree": 3, "disagree": 0}, "mean_difference": -0.03, "mean_absolute_difference_as_percent_of_the_mean_size": 1.8, "mean_absolute_difference_in_changes_between_members_as_percent_of_their_mean_size": 38.1}, "RPBE against r²SCAN": {"on_each_member's_sign": {"agree": 3, "disagree": 0}, "on_each_pair's_order": {"agree": 3, "disagree": 0}, "mean_difference": -0.343, "mean_absolute_difference_as_percent_of_the_mean_size": 9.8, "mean_absolute_difference_in_changes_between_members_as_percent_of_their_mean_size": 28.6}}}]}